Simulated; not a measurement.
{"title": "Diffusion of Si through TiC, as an interstitial", "series": ["Guests in TiC, between the sites", "Si in conducting carbides, between the sites"], "method": "Plane-wave PAW DFT in our DFT code, in a neutral periodic cell of the ideal crystal, of fixed size, at 0 K, with no zero-point energy or spin–orbit coupling. The learned potential PET-OMat-S 1.0 proposed starting structures, and gives none of the values. r²SCAN relaxed them with quicker settings: a 2×2×2 k-mesh, a smearing of 0.2 eV, coarser grids, larger cores for a host's late metals, and plane waves that fade out around 390 eV. r²SCAN's energies are single points at those structures, on a 6×6×6 mesh (interpolated from a coarser one) with that cutoff at 390 eV and a search for lower electronic and magnetic states, and are extrapolated from a smearing of 0.1 eV to none. PBEsol, RPBE and optB86b-vdW gave single points on the coarse mesh, with spin only where r²SCAN has moments and with those structures stretched to each one's own lattice, and take r²SCAN's correction for the mesh. HSE06 did likewise at r²SCAN's lattice, for r²SCAN's lowest form and highest saddle alone, though a hybrid on so coarse a mesh is unreliable in a conductor.", "search": "The potential found 6 forms and tried 46 paths between them. r²SCAN then made 11 relaxations, screened the saddles that could matter by single points, and made 1 climbing-image elastic band, from bent starts. No saddle's vibrations were calculated. The search lets the guest push out a host atom that stays near, but adds no other defect to the ideal crystal. This is diffusion through the perfect lattice, while in a real film grain boundaries are often much faster.", "definitions": "The migration barrier is the highest saddle of the lowest path found on which the guest can travel without end, over the defect's lowest form. The highest saddle over the guest's own element is the solution energy plus the barrier. The guest comes from diamond-cubic Si. The host's formation energy takes its carbon from diamond. A relaxation volume is by how much the defect would swell a free crystal, and directions are on the conventional cell's three axes.", "known_errors": "Interstitials' barriers in compounds haven't been checked against measurements. In tests, a final mesh 1.6 times as dense moved 9 barriers by 0.01 eV on average (0.4% of their size, and 0.03 eV at most), and 21 vacancies' formation energies by 0.03 eV on average (1.4% of their size, and 0.13 eV at most). Cells of twice the size moved 14 barriers by 0.09 eV on average (3.0% of their size, and 0.39 eV at most), and 12 vacancies' formation energies by 0.07 eV on average (2.3% of their size, and 0.29 eV at most). VASP in our DFT code's place moved 7 barriers by 0.01 eV on average (0.3% of their size, and 0.02 eV at most), and 4 vacancies' formation energies by 0.01 eV on average (0.3% of their size, and 0.02 eV at most). The search can miss a lower path or form. Of 53 routes that a test searched again, twice as hard and with other potentials, 4 ended with a saddle or a resting form over 0.1 eV lower, and 2 with one that much higher, by up to 23% of the barrier. ", "host": {"name": "TiC", "structure": "rock salt", "space_group": "Fm-3m (225)", "r²SCAN lattice constants, Å": [4.328, 4.328, 4.328], "r²SCAN bulk modulus, GPa": 263, "supercell": "128 sites, at least 12.24 Å from their images", "formation energy, eV per atom": {"r²SCAN": -1.04, "PBEsol": -0.93, "RPBE": -0.88, "optB86b-vdW": -0.97}, "r²SCAN mean Bader charges, e": {"Ti": 1.79, "C": -1.79}, "r²SCAN chemical potentials, in eV from the pure elements'": {"Ti-rich (where C vacancies cost nothing)": {"Ti": -1.29, "C": -0.8}, "C-rich": {"Ti": -2.09, "C": 0.0}}}, "values": {"migration barrier, eV": {"r²SCAN": 2.79, "PBEsol": 2.61, "RPBE": 2.58, "optB86b-vdW": 2.58, "HSE06": 2.91}, "solution energy, eV": {"r²SCAN": 5.2, "PBEsol": 5.24, "RPBE": 5.02, "optB86b-vdW": 5.32}, "highest saddle over the guest's own element, eV": {"r²SCAN": 8.0, "PBEsol": 7.85, "RPBE": 7.6, "optB86b-vdW": 7.9}, "directions": "That barrier is for travel in all three dimensions.", "agreement": "r²SCAN, PBEsol, RPBE and optB86b-vdW put the migration barrier from 2.58 to 2.79 eV, a spread of 8% of r²SCAN's value."}, "rates": {"about": "Each is log₁₀ of a rate in s⁻¹, as ν exp(−E/kT) with that functional's energy. ν is 10 THz, the frequency in a sine-shaped well of the limiting hop's r²SCAN height, length and mass. That leaves out the entropy and the number of equivalent hops, which can add two or more decades, and an error of 0.1 eV is 0.75 decades at 400 °C.", "one interstitial's passages over the highest saddle": {"100 °C": {"r²SCAN": -24.7, "PBEsol": -22.3, "RPBE": -21.9, "optB86b-vdW": -21.8}, "400 °C": {"r²SCAN": -7.9, "PBEsol": -6.6, "RPBE": -6.3, "optB86b-vdW": -6.3}, "800 °C": {"r²SCAN": -0.1, "PBEsol": 0.7, "RPBE": 0.9, "optB86b-vdW": 0.9}}}, "the lowest form, in r²SCAN": {"form": "The guest lies off the sites, 1.86 Å from the nearest.", "guest's nearest atoms' distances, Å": {"C": [1.83, 1.84, 1.84, 1.85], "Ti": [2.25, 2.25, 2.25, 2.25]}, "guest's Bader charge, e": 2.58, "guest's Bader volume, Å³": 3.8, "guest's moment, μB": 0.0, "relaxation volume, Å³": 17.8, "atoms around the guest (x y z from it, Å)": "C 1.05 1.05 -1.07; C -1.07 1.05 1.06; C 1.05 -1.07 1.05; C -1.07 -1.07 -1.07; Ti 1.30 1.30 1.30; Ti -1.31 1.28 -1.31; Ti 1.28 -1.31 -1.31; Ti -1.31 -1.31 1.28"}, "the highest saddle, in r²SCAN": {"on a hop in which": "the guest moves 2.18 Å", "guest's nearest atoms' distances, Å": {"C": [1.73, 1.73], "Ti": [2.07, 2.2]}, "guest's Bader charge, e": 2.05, "guest's Bader volume, Å³": 5.8, "guest's moment, μB": 0.0, "relaxation volume, Å³": 19.3, "atoms around the guest (x y z from it, Å)": "C 0.93 0.00 1.45; C -1.45 0.00 -0.93; Ti 1.46 0.00 -1.46; Ti -1.55 0.00 1.55; C 0.92 -2.03 -0.92; C 0.92 2.03 -0.92; Ti 0.91 -2.17 1.30; Ti -1.30 2.17 -0.91; Ti 0.92 2.17 1.31; Ti -1.31 -2.17 -0.92; C -1.30 -2.15 1.29; C -1.29 2.15 1.29; Ti 3.13 0.00 1.28; Ti -1.28 0.00 -3.13; C 3.29 0.00 -0.92; C 0.92 0.00 -3.29"}, "path": {"about": "Energies here are r²SCAN's with the quicker settings, over form A, which is the lowest with the final ones. These hops can be repeated without end, and each round advances the guest by 2.16 Å along [0 0 1] on average.", "forms": {"A": {"energy, eV": 0.0, "form": "The guest lies off the sites, 1.86 Å from the nearest."}}, "hops": [{"from": "A", "to": "A", "in which": "the guest moves 2.18 Å", "top, eV": 2.8}]}, "run_times": ["r²SCAN relaxation of the perfect supercell, in our DFT code (128 atoms): 61 s on 16 vCPUs (AMD EPYC).", "r²SCAN single points at the full cutoff, on the fine mesh with a search for lower electronic states, and on the coarse mesh, in our DFT code, 3 runs (128 to 129 atoms): 355 to 1,165 s each on 32 vCPUs (AMD EPYC, Intel Xeon).", "single points in PBEsol, RPBE, optB86b-vdW, in our DFT code, 2 runs (128 to 129 atoms): 114 to 286 s each on 8 vCPUs (AMD EPYC).", "relaxations of a reference crystal or molecule in each functional, in our DFT code, 8 runs (2 to 8 atoms): 4 to 12 s each on 8 vCPUs (AMD EPYC).", "a search for forms and paths with the learned potential PET-OMat-S 1.0, which only proposes structures (129 atoms): 951 s on 8 vCPUs (Intel Xeon).", "a stretch of the search for the lowest path, which is many r²SCAN relaxations and elastic bands, in our DFT code (129 atoms): 1,682 s on 16 vCPUs (Intel Xeon).", "single points in HSE06, in our DFT code (129 atoms): 43 s on one H200."]}